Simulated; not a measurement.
{"reaction": "Ti(CH3CH(CH3)O)4 + OH → Ti(CH3CH(CH2)O)(CH3CH(CH3)O)3 + H2O", "what": "Abstraction in the gas: OH takes H from C.", "abbreviations": {"CH3CH(CH3)O": "isopropoxide"}, "about": "One reaction of two uncharged molecules in the gas. The first is a precursor for atomic layer or chemical vapour deposition, a fragment of one or the product of its earlier exchanges, and the other a co-reactant, etchant, by-product or radical that it may meet. Such reactions run where doses overlap, and are only analogues of those on a surface. The reaction was listed by rule, so the same pair may react faster in another way, and its molecules may never have been made. Each is taken as a monomer, though some, such as BH3 and many of Al's, dimerise. Formulas show which atoms are joined, and no multiple bonds.", "method": {"program": "PySCF 2.15.1, in Gaussian basis sets with density fitting. Elements beyond Kr have scalar-relativistic core potentials, and lighter ones no relativity.", "search": "The learned potential OrbMol-v2 searched each molecule's shapes, conformers and spins. It sought the path from random guesses with the bonds half made, and by drawing the free molecules together, and followed each saddle down on both sides. Isomers of one complex are taken to interconvert freely.", "structures": "The lowest few forms of each molecule and the lowest path's saddles were relaxed in ωB97X-D3(BJ), in def2-TZVP with def2-SVP on C and H. So were that path's intermediates, and the reactants' complex and the deepest one where the potential binds them by over 34 kJ/mol, in one whole spin. That functional also gave the harmonic vibrations (by finite differences), the dipoles, the Mayer bond orders and the Hirshfeld charges, whose free atoms are spherical, spin-restricted Hartree–Fock ones.", "energies": "Single points on those structures in def2-TZVPD, with no counterpoise correction. ωB97M-V is the main method, and each molecule has the spin that is lowest in it. Open shells are unrestricted, and so is a singlet saddle, pair's complex or molecule with a partly filled d shell, where ωB97X-D3(BJ) finds that lower. Those states were tested for stability only in that functional, from which the others start. The d⁰ molecules of Cr, Ru and Os were tested too, unless a doubt says otherwise, but are taken as open shells only where all four functionals prefer that by 8 kJ/mol or more, since exact exchange favours it. Other singlet molecules are restricted and untested. r²SCAN has no exact exchange, and usually puts barriers too low. Spin–orbit coupling is left out, but for the levels of free O, OH and halogen atoms, which are from separate first-order PBE0 runs in our DFT code.", "thermal_terms": "Ideal gases at 1 bar, of rigid rotors with unscaled harmonic vibrations, each in one conformer. The entropy of modes under about 100 cm⁻¹ is damped by Grimme's formula. All the methods share these terms.", "rates": "Transition-state theory from the free reactants over each saddle, with Eckart's tunnelling. That is in series with their meeting, as hard spheres 5 Å across, and with the products' parting, by detailed balance with such a meeting (or for a single product, with its falling apart at kT/h). They're forward rates, in the limit of high pressure, with any complex in a steady state. An error of 10 kJ/mol changes one eightfold at 300 °C. The shared entropies' error can be tenfold too, and isn't in the spread."}, "known_errors": ["Against measurements on small molecules, ωB97M-V missed three of our five marks. Its reaction enthalpies are off by 7 kJ/mol on average (8%) in 27 cases with no transition metal, which passed, and by 20 (24%) in 14 with one, which missed. Its 16 rates of abstraction are off threefold on average, which passed. Its 12 other rates are off twentyfold, and their changes between like cases by 106%, which missed. The worst are its only two of transition metals: Ti(NMe2)4 with NH3 is ten million times too slow, for no known reason, and Fe(CO)4 with H2, which changes spin, 20,000 times too fast. Its 20 activation energies are off by 7 kJ/mol (42%), which missed. In that order CCSD(T), which lacks that Ti case, is off by 6%, 16%, elevenfold, eightfold and 21%. Four more cases have no calculated rate. Nearly all the rates are of silanes and germanes, and none is of Mo, W, Ru, Rh or Ir, nor of an exchange between centres, a silylation, an addition to an oxo or a transfer of O.", "In 47 random cases with a rate, most of them small, a separate search from other random starts gave one over ten times higher in 1 (2%), by 300,000 times, and over ten times lower in 2.", "DFT refines only the potential's lowest saddle for a stage, unless that fails. "], "molecules": {"Ti(CH3CH(CH3)O)4": {"spin": "singlet", "reacting_bonds": ["C–H 1.10 Å, order 0.96"], "dipole_D": 1.96, "symmetry_number": 1}, "OH": {"spin": "doublet", "dipole_D": 1.75, "symmetry_number": 1}, "Ti(CH3CH(CH2)O)(CH3CH(CH3)O)3": {"spin": "doublet", "dipole_D": 1.94, "symmetry_number": 1}, "H2O": {"spin": "singlet", "reacting_bonds": ["O–H 0.96 Å, order 1.00"], "dipole_D": 2.05, "symmetry_number": 2}}, "reaction_enthalpy_at_298_K_kJ_mol": {"ωB97M-V": -60.1, "PW6B95-D3(BJ)": -58.2, "PBE0-D3(BJ)": -62.6, "r²SCAN-D4": -70.2, "range": "12.0 kJ/mol, 19% of their mean size", "signs": "agree"}, "of_which_zero_point_kJ_mol": -5.4, "reaction_entropy_at_298_K_J_mol_K": 13.9, "ωB97M-V_reaction_free_energy_at_1_bar_kJ_mol": {"100 °C": -65.4, "200 °C": -67.1, "300 °C": -68.9, "400 °C": -70.8}, "paths": [{"whole_spin": "doublet", "tries": 224, "path": "The lowest found. A lower one may exist.", "stages": [{"saddle_between": "the reactants' complex and the products' complex, by descents on the potential, whose saddle is like this one", "imaginary_mode_cm-1": "1083i", "enthalpy_over_the_free_reactants_at_298_K_kJ_mol": {"ωB97M-V": -20.8, "PW6B95-D3(BJ)": -28.0, "PBE0-D3(BJ)": -36.2, "r²SCAN-D4": -49.1, "range": "28.3 kJ/mol, 84% of their mean size", "signs": "agree"}, "of_which_zero_point_kJ_mol": -3.5, "entropy_at_298_K_J_mol_K": -153.1, "parting": ["C–H 1.22 Å, order 0.67"], "forming": ["O–H 1.31 Å, order 0.39"], "charge_on_the_first_reactants_atoms_e": 0.14, "spin_on_them": 0.4, "structure_Å": "Ti 0.00 0.00 0.00; C -1.61 -2.67 -2.62; H -1.97 -3.68 -2.89; H -0.94 -2.32 -3.42; H -2.49 -2.00 -2.59; C -0.91 -2.69 -1.27; H -0.04 -3.38 -1.33; C -1.82 -3.12 -0.13; H -2.68 -2.44 -0.06; H -1.28 -3.11 0.83; H -2.20 -4.14 -0.31; O -0.38 -1.40 -1.02; C 2.37 -2.47 0.76; H 3.08 -3.17 1.23; H 1.36 -2.89 0.87; H 2.61 -2.39 -0.31; C 2.44 -1.10 1.42; H 3.49 -0.72 1.35; C 2.08 -1.13 2.89; H 2.70 -1.81 3.49; H 0.95 -1.61 3.00; H 2.02 -0.13 3.34; O 1.63 -0.16 0.74; C -2.37 1.25 3.11; H -3.19 1.94 3.36; H -2.51 0.32 3.68; H -1.42 1.71 3.44; C -2.33 0.97 1.62; H -2.17 1.92 1.07; C -3.61 0.32 1.11; H -3.78 -0.64 1.62; H -4.48 0.97 1.29; H -3.55 0.13 0.03; O -1.23 0.12 1.33; C 0.34 1.27 -3.32; H 0.23 0.17 -3.29; H 1.40 1.51 -3.15; H 0.06 1.62 -4.32; C -0.53 1.91 -2.25; H -0.39 3.01 -2.29; C -2.01 1.59 -2.43; H -2.38 1.95 -3.40; H -2.16 0.50 -2.38; H -2.60 2.06 -1.63; O -0.09 1.51 -0.96; O -0.28 -2.05 2.96; H -0.69 -1.25 2.55"}], "lowest_complexes_found": [{"what": "the products' complex", "enthalpy_over_the_free_reactants_at_298_K_kJ_mol": {"ωB97M-V": -87.0, "PW6B95-D3(BJ)": -84.4, "PBE0-D3(BJ)": -90.8, "r²SCAN-D4": -97.4, "range": "13.0 kJ/mol, 14% of their mean size", "signs": "agree"}, "entropy_at_298_K_J_mol_K": -121.5, "parting": ["C–H 3.70 Å, order 0.00"], "forming": ["O–H 0.98 Å, order 0.97"], "charge_on_the_first_reactants_atoms_e": 0.16, "spin_on_them": 1.0}, {"what": "the reactants' complex", "enthalpy_over_the_free_reactants_at_298_K_kJ_mol": {"ωB97M-V": -73.6, "PW6B95-D3(BJ)": -72.4, "PBE0-D3(BJ)": -68.8, "r²SCAN-D4": -84.6, "range": "15.8 kJ/mol, 21% of their mean size", "signs": "agree"}, "entropy_at_298_K_J_mol_K": -122.6, "parting": ["C–H 1.10 Å, order 0.96"], "forming": ["O–H 3.75 Å, order 0.00"], "other_bonds_between_the_two": ["Ti–O 1.83 Å, order 1.07"], "charge_on_the_first_reactants_atoms_e": 0.22, "spin_on_them": 1.0}]}], "rates": {"°C": [100, 200, 300, 400], "log10_rate_constant_cm3_per_molecule_and_s": {"ωB97M-V": [-11.5, -11.9, -12.2, -12.3], "PW6B95-D3(BJ)": [-10.5, -11.1, -11.5, -11.8], "PBE0-D3(BJ)": [-9.6, -10.3, -10.8, -11.1], "r²SCAN-D4": [-9.3, -9.4, -9.7, -10.2], "range": [2.2, 2.5, 2.5, 2.1]}, "ωB97M-V_log10_chance_per_collision": [-2.2, -2.7, -3.0, -3.2], "ωB97M-V_limited_at_300_°C_by": "a saddle", "ωB97M-V_tunnelling_factor_at_the_highest_saddle": [1.0, 1.0, 1.0, 1.0]}, "doubts": ["Some of these results are doubtful; see the notes after them."], "notes_on_the_results": {"doubts": ["Its highest saddle lies below the free reactants in electronic energy, where transition-state theory overstates the rate. No barrier was sought on the way into the complex before it."]}, "run_times": ["search over shapes, conformers and spins, with the learned potential OrbMol-v2, 2 runs (44 to 45 atoms): 238 to 319 s each on 16 vCPUs (AMD EPYC).", "ωB97X-D3(BJ) relaxations and vibrations, and single points in four functionals, in PySCF, 2 runs (44 to 45 atoms): 8,391 to 21,522 s each on 32 vCPUs (Intel Xeon).", "search over shapes, conformers and spins, with the learned potential OrbMol-v2, 2 runs (2 to 3 atoms): 9 to 13 s each on 4 vCPUs (Intel Xeon).", "ωB97X-D3(BJ) relaxations and vibrations, and single points in four functionals, in PySCF, 2 runs (2 to 3 atoms): 7 to 18 s each on 4 vCPUs (AMD EPYC).", "search for a reaction's path, with the learned potential OrbMol-v2 (47 atoms): 2,978 s on 16 vCPUs (AMD EPYC).", "ωB97X-D3(BJ) saddle search and vibrations, and single points in four functionals, in PySCF (47 atoms): 23,260 s on 32 vCPUs (Intel Xeon).", "ωB97X-D3(BJ) relaxation of a complex, its vibrations, and single points in four functionals, in PySCF, 2 runs (47 atoms): 16,897 to 18,594 s each on 32 vCPUs (AMD EPYC).", "search for a reaction's path, with the learned potential OrbMol-v2 (47 atoms): 1,426 s on 32 vCPUs (Intel Xeon)."]}